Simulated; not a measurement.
{"property": "nucleation of a metal on a surface: a small cluster, flat against heaped", "metal": "Ir", "atoms": 3, "substrate": "TiN(111), with a full layer of O in the places of the next N", "series": ["Ir clusters on TiN(111), with a full layer of O in the places of the next N, by the number of atoms", "Clusters of 3 atoms on TiN(111), with a full layer of O in the places of the next N, by the metal", "Clusters of 3 Ir atoms, by the substrate"], "slab": "The slab was cut from the bulk crystal, with 7 atomic layers, of which 4 are Ti. The lowest 3 are held at the bulk's places. A held layer of O covers its back. Its cell has 108 atoms. The full, ordered layer is an idealised ending.", "method": "Plane-wave PAW DFT, with a dipole correction, a 3×3 k-mesh and 0.15 eV of Gaussian smearing, from which the energies are extrapolated to none. r²SCAN+rVV10 (cutoff 570 eV) chose the structures. RPBE (510 eV) and PBEsol (510 eV) relaxed those again wherever they give a value, with no wider search. All are on r²SCAN+rVV10's lattice. In the DFT code each final energy had a search for lower electronic states with collinear spins, which doesn't try every magnetic order. There is no spin–orbit, zero-point or thermal term, and no vibrations were calculated. The free atom is in each method's lowest state, which needn't be the real atom's.", "search": "The learned potentials PET-MAD-S v1.6.0 and PET-OMat-S v1.0.0 (with D3) and a third one relaxed 370 random, grown and altered starts, and any that split or came within 4.3 Å of its periodic image was dropped. r²SCAN+rVV10 at 450 eV on a 2×2 k-mesh shifted off Γ began to relax 21 of their low structures, and went on with 9, of which 5 had the full settings. A potential also chose some of the relaxations' steps, but every structure here ends on DFT's own forces (at most 0.06 eV/Å, or 0.08 in the other relaxed methods).", "definitions": "A cluster is heaped if an atom sits on top of others, or stands over 1.2 Å above one and clearly further from the slab, so an upright one counts. Any other is called flat, and can be tilted, puckered or even three-dimensional. Either may be a saddle. One under which a bond of the slab has parted counts apart, as reacted. Reactions, alloying and defects weren't searched for. But for their difference, the energies are of the lower of flat and heaped, and a positive binding is a gain.", "known_errors": "This method missed our own marks against measurements. In r²SCAN+rVV10, dimers' binding on metals had a median error of 47% (0.09 eV; always guessing the measured median gives 34%), too strong in 6 of 14, with the right sign in 10 of 11 changes over 0.1 eV. Lone atoms' binding, nearly all on metals, had a median error of 26% (0.53 eV; always guessing the measured median gives 15%), too strong in 21 of 26, with the right sign in 48 of 62 changes over 0.1 eV. Whether the flat cluster of six is the lower gave the observed wetting in 50 of 59 pairs, and wrongly said 'wets' in 9 and 'does not wet' in 0, while guessing that metals alone are wetted gets 50. No nitride, silica or passivated face was among these. A search of twice the effort from another seed, on 25 random pairs of this sort, ended over 0.1 eV lower for 8 of 129 structures and as much higher for 1 (by at most 1.2 eV, or 11% of that one's binding against free atoms). It found 6 forms that the first hadn't, and missed 3. With a denser mesh (and a metal one layer thicker) or a wider sheet, the binding per atom of 12 clusters of four against free atoms moved by at most 0.09 eV (2%). Heaped less flat moved by at most 0.11 eV (10% of its mean size), but for one case whose new search missed the lowest heap, by 2.0 eV.", "doubts": ["Some of these results are doubtful; see the notes after them."], "energies_eV": {"heaped less flat, for the whole cluster (positive if flat is lower)": {"r²SCAN+rVV10": -0.45}, "binding per atom, against lone adatoms": {"r²SCAN+rVV10": 2.14, "RPBE": 2.2, "PBEsol": 2.15}, "binding of the last atom, against a lone adatom": {"r²SCAN+rVV10": 3.45, "PBEsol": 3.47}, "energy per atom over the bulk metal": {"r²SCAN+rVV10": 3.8, "RPBE": 3.43, "PBEsol": 3.98}, "binding per atom, against free atoms": {"r²SCAN+rVV10": 3.77, "RPBE": 3.1, "PBEsol": 4.4}}, "agreement_on_the_sign": {"binding per atom, against lone adatoms": "all 3 methods agree"}, "changes_of_form": ["In RPBE the flat cluster became heaped.", "In PBEsol the flat cluster became heaped.", "Of the flat structures that r²SCAN+rVV10 followed, 3 became heaped. So the one that is given may be barely stable, or a saddle."], "reacted_over_the_lowest_intact_in_r²SCAN+rVV10_eV": -0.55, "structures_in_r²SCAN+rVV10": {"surface_cell_ang": [[10.35, 0.0], [-5.17, 8.96]], "flat": {"shape": "planar", "raised_atoms": 0, "distances_between_neighbours_ang": [2.38, 2.38, 2.45], "each_atom's_nearest_in_the_slab_ang": ["O 2.02", "O 2.29", "O 2.01"], "heights_over_the_clean_slab's_highest_atom_but_H_ang": [1.69, 2.31, 1.7], "largest_move_of_a_slab_atom_but_H_ang": 0.25, "bader_charge_e": 0.66, "atoms'_Hirshfeld_moments_muB": [0.6, 1.8, 0.6], "moment_of_the_cell_muB": 2.9, "work_function_eV": 4.95, "binding_within_the_cluster_lifted_off_and_frozen_eV": 7.99, "binding_of_that_frozen_cluster_to_the_slab_eV": 2.89, "distance_to_its_periodic_image_ang": 8.3, "atoms_from_its_middle_ang": ["Ir 0.63 1.23 -0.21", "Ir -1.30 -0.01 0.41", "Ir 0.66 -1.22 -0.20"], "nearest_slab_atoms_ang": ["O 1.80 -1.61 -1.82", "O 1.80 1.57 -1.82", "O -1.23 -0.02 -1.88", "Ti -0.08 1.46 -2.66", "Ti -0.08 -1.49 -2.65", "O -1.01 3.03 -1.87", "O -1.01 -3.06 -1.87"]}, "heaped": {"shape": "planar", "raised_atoms": 1, "distances_between_neighbours_ang": [2.34, 2.34, 2.48], "each_atom's_nearest_in_the_slab_ang": ["O 2.02", "O 2.02", "O 3.18"], "heights_over_the_clean_slab's_highest_atom_but_H_ang": [1.77, 1.77, 3.11], "largest_move_of_a_slab_atom_but_H_ang": 0.21, "bader_charge_e": 0.51, "atoms'_Hirshfeld_moments_muB": [0.6, 0.6, 1.7], "moment_of_the_cell_muB": 2.9, "work_function_eV": 4.79, "binding_within_the_cluster_lifted_off_and_frozen_eV": 7.97, "binding_of_that_frozen_cluster_to_the_slab_eV": 3.36, "distance_to_its_periodic_image_ang": 8.3, "atoms_from_its_middle_ang": ["Ir -1.32 0.20 -0.45", "Ir 0.83 -1.04 -0.45", "Ir 0.49 0.84 0.89"], "nearest_slab_atoms_ang": ["O 0.61 -2.12 -2.14", "O -2.14 -0.53 -2.14", "Ti -1.12 1.02 -2.93", "Ti 1.45 -0.46 -2.93", "O 0.69 1.19 -2.26", "O -2.02 2.58 -2.19", "O 3.25 -0.46 -2.19"]}, "reacted": {"shape": "planar", "distances_between_neighbours_ang": [2.46, 2.46], "each_atom's_nearest_in_the_slab_ang": ["O 1.98", "Ti 2.35", "O 1.98"], "heights_over_the_clean_slab's_highest_atom_but_H_ang": [1.5, 2.97, 1.5], "slab_bonds_parted": {"N–Ti": 3, "Ti–Ti": 3}, "largest_move_of_a_slab_atom_but_H_ang": 1.8, "bader_charge_e": -0.74, "atoms'_Hirshfeld_moments_muB": [0.3, 0.7, 0.3], "moment_of_the_cell_muB": 1.0, "work_function_eV": 4.61, "distance_to_its_periodic_image_ang": 7.2, "atoms_from_its_middle_ang": ["Ir 1.64 -1.05 -0.49", "Ir 0.09 0.16 0.98", "Ir -1.73 0.89 -0.49"], "nearest_slab_atoms_ang": ["O 2.60 -2.02 -1.93", "O -3.05 1.24 -1.93", "Ti 0.62 1.07 -1.12", "Ti 0.75 -1.79 -2.82", "Ti -1.92 -0.25 -2.82", "O -0.12 -0.21 -2.34", "Ti -1.76 2.57 -2.68", "Ti 3.11 -0.24 -2.69", "O 2.45 1.39 -1.92", "O -0.02 2.82 -1.92", "O -2.82 -1.83 -2.03", "O -0.18 -3.35 -2.03"]}}, "lone_adatom": {"binding_against_the_free_atom_eV": {"r²SCAN+rVV10": 1.63, "RPBE": 0.9, "PBEsol": 2.25}, "in_r²SCAN+rVV10": {"each_atom's_nearest_in_the_slab_ang": ["O 2.20, O 2.20, O 2.20, Ti 2.44"], "heights_over_the_clean_slab's_highest_atom_but_H_ang": [1.39], "largest_move_of_a_slab_atom_but_H_ang": 0.12, "bader_charge_e": 0.64, "atoms'_Hirshfeld_moments_muB": [1.8], "moment_of_the_cell_muB": 1.8, "work_function_eV": 4.84}}, "free_atom's_unpaired_electrons": {"r²SCAN+rVV10": 3.0, "RPBE": 3.0, "PBEsol": 3.0}, "bulk_metal_cohesive_energy_eV": {"r²SCAN+rVV10": 7.58, "RPBE": 6.53, "PBEsol": 8.38}, "clean_slab_in_r²SCAN+rVV10": {"work_function_eV": 5.64}, "other_runs": "Those of the lone adatom, the clean slab and the other references are in this pair's record of two atoms, and each smaller cluster's in its own.", "notes_on_the_results": {"doubts": ["With 1, 2 and 3 Ir a reacted structure lies lower in r²SCAN+rVV10, so the intact ones that the energies use are only metastable."]}, "run_times": ["relaxations with a learned potential, and not DFT, 4 runs (111 atoms): 1 to 15 s each on one shared H100.", "search for a cluster's structures on the learned potential PET-MAD-S v1.6.0 (111 atoms): 756 s on 8 vCPUs (AMD EPYC).", "search for a cluster's structures on the learned potential PET-OMat-S v1.0.0 (111 atoms): 400 s on 8 vCPUs (AMD EPYC).", "r²SCAN+rVV10 points of a first look at a cluster, in the DFT code, 10 runs (111 atoms): 112 to 769 s each on 16 vCPUs (AMD EPYC, Intel Xeon).", "r²SCAN+rVV10 points of a first look at a cluster (first steps chosen on PET-MAD-S v1.6.0, corrected to them), in the DFT code, 7 runs (111 atoms): 101 to 465 s each on 16 vCPUs (AMD EPYC, Intel Xeon).", "r²SCAN+rVV10 points of a first look at a cluster (first steps chosen on PET-OMat-S v1.0.0, corrected to them), in the DFT code, 4 runs (111 atoms): 130 to 283 s each on 16 vCPUs (AMD EPYC, Intel Xeon).", "r²SCAN+rVV10 points that relax a cluster (first steps chosen on PET-OMat-S v1.0.0, corrected to them), in the DFT code (111 atoms): 522 s on 16 vCPUs (Intel Xeon).", "r²SCAN+rVV10 points that relax a cluster (first steps chosen on PET-MAD-S v1.6.0, corrected to them), in the DFT code, 4 runs (111 atoms): 179 to 521 s each on 16 vCPUs (AMD EPYC, Intel Xeon).", "r²SCAN+rVV10 points that relax a cluster, with the search for lower states, in the DFT code (111 atoms): 1,657 s on 32 vCPUs (Intel Xeon).", "r²SCAN+rVV10 points that relax a cluster, with the search for lower states (first steps chosen on PET-OMat-S v1.0.0, corrected to them), in the DFT code (111 atoms): 931 s on 32 vCPUs (Intel Xeon).", "r²SCAN+rVV10 points that relax a cluster, with the search for lower states (first steps chosen on PET-MAD-S v1.6.0, corrected to them), in the DFT code, 3 runs (111 atoms): 642 to 1,281 s each on 32 vCPUs (AMD EPYC, Intel Xeon).", "RPBE points that relax a cluster, with the search for lower states (first steps chosen on PET-MAD-S v1.6.0, corrected to them), in the DFT code (111 atoms): 666 s on 32 vCPUs (Intel Xeon).", "PBEsol points that relax a cluster, with the search for lower states (first steps chosen on PET-MAD-S v1.6.0, corrected to them), in the DFT code (111 atoms): 774 s on 32 vCPUs (Intel Xeon).", "r²SCAN+rVV10 single points of a cluster lifted off its slab, with the search for lower states, in the DFT code, 2 runs (3 atoms): 329 to 336 s each on 8 vCPUs (Intel Xeon).", "RPBE points that relax a cluster, with the search for lower states (first steps chosen on PET-OMat-S v1.0.0, corrected to them), in the DFT code (111 atoms): 525 s on 32 vCPUs (AMD EPYC).", "PBEsol points that relax a cluster, with the search for lower states (first steps chosen on PET-OMat-S v1.0.0, corrected to them), in the DFT code (111 atoms): 482 s on 32 vCPUs (AMD EPYC)."]}